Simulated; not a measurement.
{"material": "R-3c AlF₃(01-12) on I4/mmm Ba₂HfS₄(001)", "family": "junctions of semiconductors and insulators", "design": {"substrate": "Ba2HfS4", "film": "AlF3", "fit": 1}, "method": "One abrupt interface between two stoichiometric slabs in vacuum, at 0 K, with the film strained to the substrate. Indices are on the axes of each space group's standard setting. Each crystal was relaxed beforehand in r²SCAN+rVV10 in VASP. The learned potential PET-MAD ranked its faces and endings, and with D3 chose the arrangement, and but for magnetic metals and some other magnets set the film's thinning and inner displacements and each slab's far face, which DFT holds as they are. r²SCAN+rVV10 in our DFT code (PAW, 480 eV, dipole correction) relaxed up to 6 Å on each side of the interface, and the same atoms of each slab alone, for up to three pairs of endings. The values are those of the pair with the highest work of separation less the cost of its two cuts, which is the potential's less what the bare slabs gain in DFT. Band edges are those of the unstrained bulk crystals in HSE06, plus any spin–orbit shift from r²SCAN in VASP, lined up by the atoms' potentials in each slab's middle, and followed to the interface along any field there.", "check_against_measurements": {"summary": "The valence offsets were compared with published measurements on 103 pairs, whatever face was measured, and the conduction offsets on 40, many of them derived from measured gaps. They were 0.91 and 0.93 eV off (root mean square). Half of the valence offsets were within 0.38 eV, but 19 missed by over 1 eV, and the worst by 3.9 eV. Sorted afterwards, those with a face that is said to be made neutral by a partly filled plane, or with a warning of a field, did no better than predicting no change, and those with a gap of over 6 eV were about 1.2 eV off. The work and the dipole are unchecked. About a fifth of the library was added after this comparison: most of its magnets, ordered alloys and semimetals, every crystal of over 24 atoms, and those with Pr, Nd or a noble gas.", "properties": {"valence offset": {"bar": "missed, with a mean error in a change of 0.92 eV, against a bar of 0.35 and 1.76 for predicting no change", "least_change_taken_as_resolved": "0.95 eV"}, "conduction offset": {"bar": "missed, with a mean error in a change of 0.70 eV, against a bar of 0.35 and 1.42 for predicting no change", "least_change_taken_as_resolved": "0.95 eV"}}}, "known_limit": "Our DFT code often warns that a k-mesh, which is shifted off Γ, lacks the crystal's symmetry. For 107 bulk crystals with that warning, the HSE06 gaps were within 0.1 eV of VASP's. Its effect on the slabs is untested.", "warnings": ["Nothing tests how far the two crystals would react in time, or whether this interface could be grown. Other faces, endings or oxygen contents can give very different values."], "caution": "Some of these results are doubtful; see the notes after them.", "substrate": {"formula": "Ba2HfS4", "space_group": "I4/mmm", "lattice_lengths_A": [4.922, 4.922, 15.737], "face": "(001)", "cells_in_the_ending": 1, "outer_planes_before_relaxing": "S, Ba at 0.3 Å, HfS₂ at 2.6 Å", "on_the_relaxed_bare_face": "each element's outermost atom lies at a depth of 0.0 Å for S, 0.4 Å for Ba and 2.5 Å for Hf", "hse06_gap_eV": 1.62, "r2scan_rvv10_gap_without_spin_orbit_coupling_eV": 1.15, "spin_orbit_coupling_included": true, "bare_ionisation_energy_eV": 4.91, "bare_electron_affinity_eV": 3.28}, "film": {"formula": "AlF3", "space_group": "R-3c", "lattice_lengths_A": [4.795, 4.795, 12.48], "face": "(01-12)", "cells_in_the_ending": 1, "outer_planes_before_relaxing": "F, F₂ at 1.4 Å, Al₂ at 1.7 Å, F₂ at 2.1 Å (the cut goes through a plane of F₂, and leaves it partly filled, with F)", "on_the_relaxed_bare_face": "each element's outermost atom lies at a depth of 0.0 Å for F and 1.6 Å for Al", "note": "The lattice lengths are the unstrained crystal's, and the bare levels the strained film's.", "hse06_gap_eV": 10.75, "r2scan_rvv10_gap_without_spin_orbit_coupling_eV": 9.22, "spin_orbit_coupling_included": false, "bare_ionisation_energy_eV": 13.58, "bare_electron_affinity_eV": 2.84}, "fit": "1 cell of AlF₃(01-12) on 1 of Ba₂HfS₄(001), with [01-1-1] along [010], in 24.2 Å² and 69 atoms; the film is strained by +2.6% and −1.5% in the plane and +0.3% along its normal", "values": {"valence_offset_eV": -5.34, "conduction_offset_eV": 3.78, "work_of_separation_J_per_m2": 0.84, "shortest_distance_across_A": 2.46, "interface_dipole_eV": 3.34, "alignment": "straddling (type I), with the lower conduction edge in Ba₂HfS₄ and the higher valence edge in Ba₂HfS₄"}, "standard_errors": {}, "definitions": {"valence_offset_eV": "The film's valence edge less the substrate's.", "conduction_offset_eV": "The film's conduction edge less the substrate's.", "work_of_separation_J_per_m2": "The energy to part the interface into two relaxed slabs, with the film still strained.", "shortest_distance_across_A": "The shortest distance between an atom of the substrate and one of the film.", "interface_dipole_eV": "How far joining raises the film's levels against the substrate's, from where a common vacuum level puts them."}, "search": ["the learned potential PET-MAD, with D3's dispersion, relaxed 32 placings, and has a work of separation of 0.88 J/m² for this one", "Ba₂HfS₄ ends, before relaxing and in one cell of its face, in S, Ba at 0.3 Å, HfS₂ at 2.6 Å", "AlF₃ ends, before relaxing and in one cell of its face, in F, F₂ at 1.4 Å, Al₂ at 1.7 Å, F₂ at 2.1 Å (the cut goes through a plane of F₂, and leaves it partly filled, with F)"], "other_endings": [], "bonding": "shortest distance across 2.46 Å (F–Ba, the film's atom first); contacts within 1.17 times their covalent radii and 0.7 Å of both atoms' shortest: F–Ba 12.4 per nm² at 2.46–3.04 Å, Al–S 4.1 per nm² at 2.54 Å", "structure": {"cell_A": [[4.922, 0.0, 0.0], [0.0, 4.922, 0.0], [0.0, 0.0, 56.0]], "symbols": "S Ba Hf S S Ba S S Ba Hf S S Ba S S Ba Hf S S Ba S F F F Al Al F F F F F F Al Al F F F F F F Al Al F F F F F F Al Al F F F F F F Al Al F F F F F F Al Al F F F", "substrate_atoms": 21, "positions_from_the_learned_potential_A": [[4.92, 4.92, 6.74], [2.46, 2.46, 7.16], [0.0, 4.92, 9.26], [2.46, 4.92, 9.3], [0.0, 2.46, 9.3], [2.46, 2.46, 11.53], [4.92, 4.92, 11.85], [2.46, 2.46, 14.61], [4.92, 4.92, 14.92], [2.46, 2.46, 17.16], [4.92, 2.46, 17.16], [2.46, 4.92, 17.16], [0.0, 0.0, 19.4], [2.46, 2.46, 19.72], [4.92, 4.92, 22.47], [2.46, 2.46, 22.79], [4.92, 0.0, 25.05], [2.46, 0.13, 24.97], [0.01, 2.46, 24.94], [2.47, 2.76, 27.06], [4.9, 4.59, 27.6], [1.13, 4.25, 49.26], [2.06, 2.29, 47.82], [4.48, 2.7, 47.86], [1.02, 3.8, 47.66], [3.46, 1.38, 47.3], [4.86, 0.32, 47.24], [2.48, 4.83, 47.18], [3.4, 1.88, 45.65], [0.93, 3.42, 45.79], [4.3, 4.83, 44.31], [1.85, 0.39, 44.31], [3.31, 1.37, 43.94], [0.85, 3.83, 44.02], [2.32, 2.85, 43.64], [4.78, 2.36, 43.65], [0.76, 4.3, 42.24], [3.19, 0.91, 42.24], [1.65, 2.38, 40.82], [4.11, 2.85, 40.85], [0.65, 3.84, 40.5], [3.12, 1.38, 40.5], [4.59, 0.39, 40.17], [2.12, 4.82, 40.18], [3.03, 1.84, 38.77], [0.54, 3.38, 38.77], [3.92, 4.84, 37.35], [1.46, 0.39, 37.38], [2.92, 1.38, 37.03], [0.46, 3.84, 37.04], [1.93, 2.85, 36.71], [4.39, 2.36, 36.71], [0.37, 4.3, 35.3], [2.81, 0.91, 35.3], [1.26, 2.38, 33.89], [3.72, 2.85, 33.9], [0.27, 3.84, 33.56], [2.72, 1.38, 33.59], [4.18, 0.39, 33.23], [1.72, 4.85, 33.21], [2.64, 1.9, 31.85], [0.18, 3.36, 31.8], [3.53, 4.84, 30.53], [1.01, 0.43, 30.53], [2.51, 1.35, 30.18], [0.05, 3.91, 30.04], [1.51, 2.87, 29.72], [3.93, 2.45, 29.7], [2.42, 0.8, 28.55]], "relaxed_positions_A": [[4.92, 4.92, 6.74], [2.46, 2.46, 7.16], [0.0, 4.92, 9.26], [2.46, 4.92, 9.3], [0.0, 2.46, 9.3], [2.46, 2.46, 11.53], [4.92, 4.92, 11.85], [2.46, 2.46, 14.61], [4.92, 4.92, 14.92], [2.46, 2.46, 17.16], [4.92, 2.46, 17.16], [2.46, 4.92, 17.16], [0.0, 0.0, 19.4], [2.46, 2.46, 19.72], [4.92, 4.92, 22.47], [2.46, 2.46, 22.79], [4.92, 0.02, 25.04], [2.46, 0.15, 24.99], [0.0, 2.48, 24.96], [2.47, 2.77, 27.09], [4.91, 4.6, 27.62], [1.12, 4.25, 49.27], [2.06, 2.29, 47.83], [4.48, 2.7, 47.86], [1.01, 3.8, 47.67], [3.46, 1.38, 47.31], [4.86, 0.32, 47.25], [2.48, 4.83, 47.19], [3.4, 1.87, 45.65], [0.93, 3.42, 45.8], [4.3, 4.83, 44.31], [1.84, 0.39, 44.32], [3.3, 1.37, 43.95], [0.85, 3.83, 44.02], [2.32, 2.85, 43.65], [4.77, 2.36, 43.65], [0.76, 4.3, 42.24], [3.19, 0.91, 42.25], [1.65, 2.37, 40.82], [4.11, 2.85, 40.85], [0.65, 3.84, 40.51], [3.11, 1.38, 40.51], [4.58, 0.39, 40.18], [2.12, 4.82, 40.19], [3.02, 1.84, 38.78], [0.54, 3.37, 38.78], [3.91, 4.84, 37.36], [1.46, 0.39, 37.39], [2.92, 1.38, 37.04], [0.46, 3.84, 37.04], [1.93, 2.85, 36.71], [4.38, 2.36, 36.72], [0.37, 4.3, 35.31], [2.8, 0.91, 35.31], [1.27, 2.38, 33.9], [3.73, 2.85, 33.92], [0.27, 3.84, 33.56], [2.73, 1.39, 33.59], [4.19, 0.39, 33.25], [1.73, 4.85, 33.24], [2.64, 1.89, 31.86], [0.17, 3.37, 31.82], [3.54, 4.84, 30.55], [1.02, 0.41, 30.55], [2.51, 1.34, 30.19], [0.05, 3.9, 30.06], [1.5, 2.86, 29.74], [3.93, 2.45, 29.73], [2.42, 0.8, 28.57]], "largest_force_eV_per_A": 0.054}, "notes_on_the_results": {"warnings": ["AlF₃'s bare levels, and so the dipole, are those of its partly filled plane, and may be far from a real surface's. So may the line-up, where the crystals hardly bond."]}, "run_times": ["structure search with the learned potential PET-MAD and D3 (69 atoms): 199 s on 16 vCPUs (AMD EPYC).", "r²SCAN+rVV10 potentials and edges of a bulk crystal in our DFT code, 2 runs (7 to 8 atoms): 9 to 10 s each on 16 vCPUs (AMD EPYC).", "HSE06 band edges of a bulk crystal in our DFT code, 2 runs (7 to 8 atoms): 9 to 10 s each on 16 vCPUs (AMD EPYC, Intel Xeon).", "r²SCAN+rVV10 relaxation of a slab in our DFT code, 3 runs (21 to 69 atoms): 37 to 103 s each on 16 vCPUs (AMD EPYC, Intel Xeon).", "r²SCAN+rVV10 single point of a slab in our DFT code, 3 runs (21 to 69 atoms): 10 to 38 s each on 16 vCPUs (AMD EPYC)."]}